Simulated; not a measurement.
{"reaction": "Ta(NH2)I4 + NH3 → Ta(NH2)2I3 + HI", "what": "Protolysis in the gas: the NH2 of NH3 takes the place of I on Ta, and that leaves with its H.", "about": "One reaction of two uncharged molecules in the gas. The first is a precursor for atomic layer or chemical vapour deposition, a fragment of one or the product of its earlier exchanges, and the other a co-reactant, etchant, by-product or radical that it may meet. Such reactions run where doses overlap, and are only analogues of those on a surface. The reaction was listed by rule, so the same pair may react faster in another way, and its molecules may never have been made. Each is taken as a monomer, though some, such as BH3 and many of Al's, dimerise. Formulas show which atoms are joined, and no multiple bonds.", "method": {"program": "PySCF 2.15.1, in Gaussian basis sets with density fitting. Elements beyond Kr have scalar-relativistic core potentials, and lighter ones no relativity.", "search": "The learned potential OrbMol-v2 searched each molecule's shapes, conformers and spins. It sought the path from random guesses with the bonds half made, and by drawing the free molecules together, and followed each saddle down on both sides. Isomers of one complex are taken to interconvert freely.", "structures": "The lowest few forms of each molecule and the lowest path's saddles were relaxed in ωB97X-D3(BJ), in def2-TZVP with def2-SVP on C and H. So were that path's intermediates, and the reactants' complex and the deepest one where the potential binds them by over 34 kJ/mol, in one whole spin. That functional also gave the harmonic vibrations (by finite differences), the dipoles, the Mayer bond orders and the Hirshfeld charges, whose free atoms are spherical, spin-restricted Hartree–Fock ones.", "energies": "Single points on those structures in def2-TZVPD, with no counterpoise correction. ωB97M-V is the main method, and each molecule has the spin that is lowest in it. Open shells are unrestricted, and so is a singlet saddle, pair's complex or molecule with a partly filled d shell, where ωB97X-D3(BJ) finds that lower. Those states were tested for stability only in that functional, from which the others start. The d⁰ molecules of Cr, Ru and Os were tested too, unless a doubt says otherwise, but are taken as open shells only where all four functionals prefer that by 8 kJ/mol or more, since exact exchange favours it. Other singlet molecules are restricted and untested. r²SCAN has no exact exchange, and usually puts barriers too low. Spin–orbit coupling is left out, but for the levels of free O, OH and halogen atoms, which are from separate first-order PBE0 runs in our DFT code.", "CCSD(T)": "On restricted Hartree–Fock orbitals with a frozen core, in def2-TZVPP, plus MP2's change on going to def2-QZVPP. It isn't extrapolated to a complete basis. Transition metals' outer s and p shells, and the d shells of Ga to Br and In to I, are correlated in these valence bases with no counterpoise correction, which overbinds their saddles and complexes (by up to 26 kJ/mol, or 39%, in a few tests in MP2).", "thermal_terms": "Ideal gases at 1 bar, of rigid rotors with unscaled harmonic vibrations, each in one conformer. The entropy of modes under about 100 cm⁻¹ is damped by Grimme's formula. All the methods share these terms.", "rates": "Transition-state theory from the free reactants over each saddle, with Eckart's tunnelling. That is in series with their meeting, as hard spheres 5 Å across, and with the products' parting, by detailed balance with such a meeting (or for a single product, with its falling apart at kT/h). They're forward rates, in the limit of high pressure, with any complex in a steady state. An error of 10 kJ/mol changes one eightfold at 300 °C. The shared entropies' error can be tenfold too, and isn't in the spread."}, "known_errors": ["Against measurements on small molecules, ωB97M-V missed three of our five marks. Its reaction enthalpies are off by 7 kJ/mol on average (8%) in 27 cases with no transition metal, which passed, and by 20 (24%) in 14 with one, which missed. Its 16 rates of abstraction are off threefold on average, which passed. Its 12 other rates are off twentyfold, and their changes between like cases by 106%, which missed. The worst are its only two of transition metals: Ti(NMe2)4 with NH3 is ten million times too slow, for no known reason, and Fe(CO)4 with H2, which changes spin, 20,000 times too fast. Its 20 activation energies are off by 7 kJ/mol (42%), which missed. In that order CCSD(T), which lacks that Ti case, is off by 6%, 16%, elevenfold, eightfold and 21%. Four more cases have no calculated rate. Nearly all the rates are of silanes and germanes, and none is of Mo, W, Ru, Rh or Ir, nor of an exchange between centres, a silylation, an addition to an oxo or a transfer of O.", "In 47 random cases with a rate, most of them small, a separate search from other random starts gave one over ten times higher in 1 (2%), by 300,000 times, and over ten times lower in 2.", "DFT refines only the potential's lowest saddle for a stage, unless that fails. "], "molecules": {"Ta(NH2)I4": {"spin": "singlet", "reacting_bonds": ["Ta–I 2.67 Å, order 1.12"], "charges_e": ["Ta +0.44"], "dipole_D": 1.86, "symmetry_number": 2}, "NH3": {"spin": "singlet", "reacting_bonds": ["H–N 1.01 Å, order 1.00"], "dipole_D": 1.7, "symmetry_number": 3}, "Ta(NH2)2I3": {"spin": "singlet", "reacting_bonds": ["Ta–N 1.97 Å, order 1.28"], "charges_e": ["Ta +0.54"], "dipole_D": 4.08, "symmetry_number": 1}, "HI": {"spin": "singlet", "reacting_bonds": ["H–I 1.61 Å, order 0.99"], "dipole_D": 0.51, "symmetry_number": 1}}, "reaction_enthalpy_at_298_K_kJ_mol": {"ωB97M-V": 18.8, "PW6B95-D3(BJ)": 37.8, "PBE0-D3(BJ)": 34.8, "r²SCAN-D4": 29.0, "CCSD(T)": 30.8, "range": "19.0 kJ/mol, 63% of their mean size", "signs": "agree"}, "of_which_zero_point_kJ_mol": -10.0, "reaction_entropy_at_298_K_J_mol_K": 8.5, "ωB97M-V_reaction_free_energy_at_1_bar_kJ_mol": {"100 °C": 15.2, "200 °C": 13.4, "300 °C": 11.4, "400 °C": 9.1}, "paths": [{"whole_spin": "singlet", "tries": 264, "path": "The lowest found. A lower one may exist.", "stages": [{"saddle_between": "the reactants' complex and an intermediate that of the reacting bonds has only the old H–N and the new Ta–N, by descents in DFT", "imaginary_mode_cm-1": "68i", "enthalpy_over_the_free_reactants_at_298_K_kJ_mol": {"ωB97M-V": 2.6, "PW6B95-D3(BJ)": 10.7, "PBE0-D3(BJ)": -1.7, "r²SCAN-D4": -2.0, "CCSD(T)": 9.8, "range": "12.7 kJ/mol, of values near zero", "signs": "too near zero to tell"}, "of_which_zero_point_kJ_mol": 6.7, "entropy_at_298_K_J_mol_K": -154.9, "parting": ["Ta–I 4.00 Å, order 0.20", "H–N 1.05 Å, order 0.85"], "forming": ["Ta–N 2.26 Å, order 0.56", "H–I 2.38 Å, order 0.26"], "charge_on_the_first_reactants_atoms_e": -0.2, "structure_Å": "Ta 0.00 0.00 0.00; I -0.49 2.42 0.93; I 2.43 -0.87 -0.36; I -0.35 0.79 -2.48; I 0.12 -3.69 1.55; N -1.51 -1.12 0.14; H -1.36 -2.09 0.51; H -2.46 -0.93 -0.15; N 0.47 -0.40 2.17; H 1.34 0.00 2.51; H -0.28 -0.10 2.79; H 0.53 -1.45 2.24"}, {"saddle_between": "an intermediate that of the reacting bonds has only the old H–N and the new Ta–N and the products' complex, by descents in DFT", "imaginary_mode_cm-1": "618i", "enthalpy_over_the_free_reactants_at_298_K_kJ_mol": {"ωB97M-V": 17.8, "PW6B95-D3(BJ)": 28.0, "PBE0-D3(BJ)": 9.5, "r²SCAN-D4": 3.7, "CCSD(T)": 21.6, "range": "24.3 kJ/mol, 151% of their mean size", "signs": "agree"}, "of_which_zero_point_kJ_mol": -9.2, "entropy_at_298_K_J_mol_K": -147.9, "parting": ["Ta–I 4.39 Å, order 0.06", "H–N 1.48 Å, order 0.26"], "forming": ["Ta–N 2.07 Å, order 0.91", "H–I 1.78 Å, order 0.72"], "charge_on_the_first_reactants_atoms_e": -0.05, "structure_Å": "Ta 0.00 0.00 0.00; I 0.30 -0.32 -2.63; I -1.05 4.26 -0.10; I -0.57 -2.56 0.30; I 1.32 0.02 2.31; N -1.70 0.79 0.30; H -1.84 1.80 0.25; H -2.56 0.29 0.51; N 1.03 1.77 -0.34; H 1.70 2.10 0.35; H 1.36 1.99 -1.27; H 0.06 2.88 -0.22"}], "lowest_complexes_found": [{"what": "the reactants' complex", "enthalpy_over_the_free_reactants_at_298_K_kJ_mol": {"ωB97M-V": -103.0, "PW6B95-D3(BJ)": -94.6, "PBE0-D3(BJ)": -97.3, "r²SCAN-D4": -90.1, "range": "12.9 kJ/mol, 13% of their mean size", "signs": "agree"}, "entropy_at_298_K_J_mol_K": -138.9, "parting": ["Ta–I 2.71 Å, order 1.08", "H–N 1.02 Å, order 0.95"], "forming": ["Ta–N 2.37 Å, order 0.43", "H–I 2.96 Å, order 0.00"], "charge_on_the_first_reactants_atoms_e": -0.22}, {"what": "an intermediate that of the reacting bonds has only the old H–N and the new Ta–N", "enthalpy_over_the_free_reactants_at_298_K_kJ_mol": {"ωB97M-V": -3.3, "PW6B95-D3(BJ)": 4.9, "PBE0-D3(BJ)": -11.9, "r²SCAN-D4": -16.4, "range": "21.3 kJ/mol, 233% of their mean size", "signs": "differ"}, "entropy_at_298_K_J_mol_K": -137.5, "parting": ["Ta–I 4.36 Å, order 0.09", "H–N 1.05 Å, order 0.84"], "forming": ["Ta–N 2.25 Å, order 0.56", "H–I 2.35 Å, order 0.30"], "charge_on_the_first_reactants_atoms_e": -0.2}]}], "rates": {"°C": [100, 200, 300, 400], "log10_rate_constant_cm3_per_molecule_and_s": {"ωB97M-V": [-16.6, -15.9, -15.4, -15.1], "PW6B95-D3(BJ)": [-18.1, -17.1, -16.4, -15.9], "PBE0-D3(BJ)": [-15.5, -15.1, -14.8, -14.5], "r²SCAN-D4": [-14.8, -14.6, -14.4, -14.2], "CCSD(T)": [-17.2, -16.4, -15.8, -15.4], "range": [3.3, 2.5, 2.0, 1.7]}, "ωB97M-V_log10_chance_per_collision": [-7.3, -6.7, -6.3, -5.9], "ωB97M-V_limited_at_300_°C_by": "a saddle", "ωB97M-V_tunnelling_factor_at_the_highest_saddle": [1.2, 1.1, 1.1, 1.1]}, "run_times": ["search over shapes, conformers and spins, with the learned potential OrbMol-v2, 4 runs (2 to 10 atoms): 7 to 58 s each on 4 vCPUs (AMD EPYC, Intel Xeon).", "ωB97X-D3(BJ) relaxations and vibrations, and single points in four functionals, in PySCF, 2 runs (8 to 10 atoms): 1,008 to 1,565 s each on 8 vCPUs (AMD EPYC).", "ωB97X-D3(BJ) relaxations and vibrations, and single points in four functionals, in PySCF, 2 runs (2 to 4 atoms): 11 to 16 s each on 4 vCPUs (AMD EPYC).", "search for a reaction's path, with the learned potential OrbMol-v2, 2 runs (12 atoms): 396 to 458 s each on 16 vCPUs (AMD EPYC).", "ωB97X-D3(BJ) saddle search and vibrations, and single points in four functionals, in PySCF, 2 runs (12 atoms): 3,861 to 4,268 s each on 16 vCPUs (AMD EPYC, Intel Xeon).", "ωB97X-D3(BJ) relaxation of a complex, its vibrations, and single points in four functionals, in PySCF, 2 runs (12 atoms): 1,058 to 2,414 s each on 16 vCPUs (AMD EPYC).", "CCSD(T) in a triple-zeta basis, and MP2 in that and a quadruple-zeta one, in PySCF, 4 runs (8 to 12 atoms): 2,626 to 11,654 s each on 32 vCPUs (AMD EPYC, Intel Xeon).", "CCSD(T) in a triple-zeta basis, and MP2 in that and a quadruple-zeta one, in PySCF, 2 runs (2 to 4 atoms): 5 to 8 s each on 4 vCPUs (AMD EPYC)."]}